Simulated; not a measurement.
{"material": "amorphous Si₅₆Ta₃₂Al₁₂ oxynitride with 40% N", "family": "silicate, aluminate and oxynitride glasses", "design": {"Al": 12, "Mg": 0, "Sr": 0, "La": 0, "Y": 0, "Sc": 0, "Ta": 32, "Ti": 0, "nitrogen": 40}, "nominal_atomic_percent": {"Si": 20.36, "Ta": 11.64, "Al": 4.36, "O": 38.18, "N": 25.45}, "method": "One small cell of this glass, which a learned potential quenched from the melt. r²SCAN in the DFT code relaxed the atoms without spin, in a cell whose volume the potential had set, and HSE06 was run on the result. A gap lies between a cell's highest filled and lowest empty levels at Γ, so tail and defect states count. The formation energy is from the elements' crystals and O₂ and N₂ molecules, with no correction. The quench is many orders of magnitude faster than any real melt's, and the glass has no hydrogen or pores, so a deposited film may be denser or lighter. This composition may crystallise, unmix or lose nitrogen when it is really melted.", "check_against_measurements": "None of these values has been checked against measurements.", "atoms_in_the_cell": {"Al": 4, "N": 21, "O": 31, "Si": 17, "Ta": 9}, "shows_crystalline_order": false, "formation_energy_ev_per_atom": -2.074, "r2scan_gap_ev": 2.396, "hse06_gap_ev": 3.296, "relaxation": {"converged": true, "steps": 9, "energy_change_ev": -0.428, "largest_force_left_ev_per_angstrom": 0.02}, "structure_from_the_learned_potential": {"cubic_cell_side_angstrom": 10.354, "positions_angstrom": {"Al": [[2.984, 9.889, 3.094], [9.187, 9.639, 2.232], [0.104, 4.808, 2.828], [2.449, 7.559, 6.388]], "N": [[8.32, 4.274, 9.351], [5.608, 10.278, 10.093], [5.361, 4.412, 5.216], [6.169, 2.378, 9.109], [6.512, 6.598, 4.792], [6.471, 7.79, 1.74], [9.171, 7.848, 2.424], [6.666, 5.199, 2.573], [3.405, 1.892, 9.969], [5.636, 4.613, 10.339], [1.464, 7.22, 10.291], [9.279, 5.589, 4.027], [1.55, 2.751, 7.607], [2.587, 8.215, 2.359], [9.683, 0.556, 3.45], [9.404, 6.573, 6.882], [6.38, 6.034, 7.653], [4.216, 5.935, 2.844], [0.535, 1.953, 5.103], [10.31, 2.967, 2.593], [8.476, 7.089, 9.843]], "O": [[9.77, 5.251, 1.173], [3.886, 0.286, 7.993], [0.927, 8.486, 6.313], [4.102, 7.215, 0.259], [2.326, 6.459, 7.738], [8.108, 2.457, 4.295], [8.299, 0.648, 9.482], [2.815, 4.692, 9.683], [0.638, 0.484, 9.115], [4.235, 3.76, 7.441], [4.768, 1.754, 5.848], [0.172, 2.954, 10.331], [1.576, 5.655, 2.708], [9.816, 9.422, 0.538], [2.774, 3.414, 5.261], [2.627, 6.878, 4.812], [4.63, 10.229, 2.526], [3.977, 8.399, 6.661], [3.154, 10.086, 4.816], [2.989, 9.575, 0.013], [8.495, 8.773, 5.898], [0.399, 4.471, 5.898], [9.507, 8.966, 8.225], [7.665, 0.264, 1.977], [0.345, 5.247, 9.1], [6.179, 9.879, 5.268], [1.97, 0.922, 2.699], [7.996, 4.598, 6.198], [7.535, 2.898, 1.094], [6.671, 10.207, 7.678], [8.504, 0.866, 6.237]], "Si": [[5.48, 5.442, 3.874], [6.713, 0.764, 9.048], [9.808, 4.364, 10.115], [9.789, 8.221, 6.788], [3.972, 0.273, 9.604], [2.764, 8.083, 0.66], [9.62, 10.063, 9.375], [9.274, 1.443, 4.976], [1.85, 5.945, 9.15], [7.445, 9.959, 6.256], [9.417, 5.334, 5.696], [0.761, 1.643, 3.406], [4.279, 3.275, 5.877], [6.508, 5.425, 6.103], [2.683, 6.697, 3.239], [6.97, 3.541, 10.045], [1.339, 3.158, 6.009]], "Ta": [[4.344, 3.527, 9.257], [9.892, 7.274, 0.665], [7.792, 6.639, 3.288], [6.046, 9.647, 1.548], [4.413, 10.144, 6.158], [5.389, 6.171, 1.253], [8.113, 5.993, 8.326], [8.527, 2.183, 2.493], [1.523, 2.116, 9.28]]}}, "structure_relaxed_by_dft": {"cubic_cell_side_angstrom": 10.354, "positions_angstrom": {"Al": [[3.028, 9.895, 3.111], [9.266, 9.572, 2.258], [0.1, 4.811, 2.801], [2.449, 7.583, 6.389]], "N": [[8.318, 4.239, 9.338], [5.59, 10.237, 10.063], [5.352, 4.46, 5.251], [6.162, 2.357, 9.129], [6.567, 6.596, 4.799], [6.443, 7.805, 1.772], [9.216, 7.802, 2.414], [6.637, 5.217, 2.568], [3.393, 1.89, 9.934], [5.63, 4.589, 0.016], [1.437, 7.24, 10.281], [9.229, 5.52, 3.998], [1.539, 2.796, 7.642], [2.52, 8.248, 2.391], [9.747, 0.548, 3.441], [9.383, 6.589, 6.832], [6.403, 6.074, 7.685], [4.221, 5.994, 2.866], [0.577, 1.957, 5.099], [10.303, 2.929, 2.608], [8.416, 7.064, 9.9]], "O": [[9.793, 5.228, 1.138], [3.821, 0.244, 7.987], [0.935, 8.541, 6.34], [4.051, 7.226, 0.362], [2.296, 6.466, 7.719], [8.118, 2.412, 4.266], [8.256, 0.59, 9.505], [2.808, 4.754, 9.697], [0.564, 0.448, 8.981], [4.289, 3.802, 7.492], [4.758, 1.771, 5.905], [0.238, 2.957, 10.328], [1.575, 5.644, 2.704], [9.859, 9.429, 0.528], [2.79, 3.465, 5.321], [2.577, 6.87, 4.826], [4.676, 10.184, 2.485], [3.999, 8.401, 6.621], [3.229, 10.115, 4.822], [2.958, 9.595, 0.037], [8.542, 8.829, 5.85], [0.377, 4.467, 5.889], [9.411, 8.911, 8.222], [7.732, 0.221, 1.989], [0.323, 5.271, 9.056], [6.216, 9.866, 5.225], [2.04, 0.949, 2.686], [7.987, 4.597, 6.238], [7.555, 2.933, 1.14], [6.632, 10.237, 7.617], [8.508, 0.91, 6.234]], "Si": [[5.475, 5.461, 3.883], [6.687, 0.754, 9.026], [9.824, 4.344, 10.068], [9.798, 8.227, 6.767], [3.947, 0.262, 9.591], [2.699, 8.109, 0.694], [9.579, 10.013, 9.36], [9.321, 1.43, 4.973], [1.822, 5.985, 9.136], [7.471, 9.986, 6.222], [9.384, 5.321, 5.677], [0.808, 1.627, 3.395], [4.3, 3.293, 5.932], [6.514, 5.449, 6.133], [2.653, 6.715, 3.254], [6.956, 3.526, 10.056], [1.349, 3.191, 6.029]], "Ta": [[4.288, 3.557, 9.307], [9.868, 7.249, 0.661], [7.764, 6.617, 3.284], [6.088, 9.644, 1.507], [4.481, 10.131, 6.169], [5.389, 6.196, 1.244], [8.138, 5.986, 8.314], [8.545, 2.123, 2.487], [1.501, 2.033, 9.248]]}}, "run_times": ["a learned potential's quench at 7 K/ps in LAMMPS, 4 melts to a run, 4 runs (399 to 402 atoms): 3,254 to 3,425 s each on 4 vCPUs (Intel Xeon).", "a learned potential's quench of 6 small cells in LAMMPS (82 atoms): 207 s on 4 vCPUs (Intel Xeon).", "r²SCAN relaxation, 6 runs (80 to 83 atoms): 28 to 120 s each on 16 vCPUs (AMD EPYC, Intel Xeon).", "r²SCAN single point, 6 runs (80 to 83 atoms): 7 to 24 s each on 16 vCPUs (AMD EPYC, Intel Xeon).", "HSE06 single point, 6 runs (80 to 83 atoms): 15 to 33 s each on 16 vCPUs (AMD EPYC, Intel Xeon)."]}